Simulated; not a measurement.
{"property": "binding of a point defect to a dislocation", "host": "W", "host_structure": "bcc", "dislocation": "⟨100⟩ edge dislocation", "burgers_vector": "⟨100⟩, 3.15 Å long", "line": "⟨011⟩", "glide_plane": "{011}", "defect": "In in place of W", "series": ["Substitutes for W, and its vacancy, at the ⟨100⟩ edge dislocation in W, by defect", "In in place of W at the dislocations of W, by dislocation", "Substitutional In at the ⟨100⟩ edge dislocation in bcc elements, by host"], "definition": "The defect's energy in the perfect crystal less that at its best place found at the core, each over the same cell without it, so that a positive value means attraction. The defect is defined by the atoms added and removed, and may take any shape.", "cell": "A periodic cell of 588 atoms, 8.9 Å long along the line, has two straight dislocations of opposite sign. Each lies 20 Å from the nearest other, and the cell was strained to cancel its mean normal stresses across the line, which leaves shear stresses of up to 0.7 GPa. One dislocation takes the defect.", "method": "Plane-wave PAW DFT in our DFT code, at 0 K, with no vibrations or spin–orbit coupling. Every run has a cutoff of 330 eV (the middle of its fade, and below the program's default for many elements), with our DFT code's larger frozen core for W, and Gaussian smearing of 0.25 eV. PBEsol relaxed the structures, at its own lattice. The values in r²SCAN and RPBE are single points on those, scaled to each one's own volume. Each supercell's energy follows our DFT code's search for lower electronic states, magnetic ones included. The reference is a perfect supercell of 252 atoms with the same length along the line. Forces are under 0.02 eV/Å, with the atoms over 11 Å across the line from the defect held, on a 1×1×2 k-mesh that is shifted by a quarter step. Half-shifted meshes of 2×2×7 and 3×3×7 in the two cells, run from the same moments with no new search, change PBEsol's binding by -0.04 eV, which is added to each method's value. They also decide between places within 0.08 eV.", "search": "At the core the learned potential PET-MAD made 47 relaxations, from unlike sites and from random leaps. DFT relaxed 5 structures: the lowest of those and some sites picked for their strain or bonding. The perfect crystal was searched likewise, with 1 in DFT.", "known_errors": "This kind of calculation narrowly missed its check against measurements. r²SCAN gave 9 of 13 bindings within a factor of 1.5 (median error 18%), while H in Al, N in Fe, O in Ta and Ag in Al were 36 to 70% too weak. Differences between like cases had 13 of 16 signs right, but a median error of 53%, where 50% was allowed. That covers only the hosts Al, Fe, Ni, Cu, Ag, Ta and W. In a test with embedded-atom potentials, this cell bound a vacancy 3% more strongly in W and 0% more strongly in Fe than a cell over twice as wide. In 5 DFT repeats, a line at least half as long again changed the binding by 0.015 eV (3%) on average. In 11 random cases, a search twice as wide and from another seed changed none by over 0.03 eV (3%). On nine bindings in Al, Cu, Mo and W, eight of them in smaller cells, r²SCAN in VASP differed by 0.012 eV (2%) on average, and by at most 0.035 eV (9%). On 27 in Al, Nb and Ta it differed by 0.029 eV (4%) on average, and most for Fe, whose moments differed too: by 0.12 eV (14%) in Ta, and by 0.23 eV in Nb, where our DFT code found no binding. In 58 tests of r²SCAN, PBEsol and RPBE on small cells, these settings gave forces within 0.5% of those at 600 eV with the default cores.", "binding_energy_eV": {"PBEsol": 1.7, "r²SCAN": 1.7, "RPBE": 1.68}, "agreement": "All find attraction. They span 0.02 eV, or 1% of their mean size.", "by_place": {"about": "PBEsol's binding at each unlike place that it relaxed, on the relaxations' mesh, plus the finer meshes' change of the best place's binding. So the other rows can be 0.1 eV off.", "columns": ["x from the core's middle (Å)", "y", "the clean site's volume (% over the crystal's)", "nearest atoms", "binding (eV)"], "rows": [[0.8, 1.2, 24.5, "9 W at 2.68–3.24 Å", 1.7], [-0.8, 3.0, 18.6, "12 W at 2.93–3.17 Å", 1.6], [-1.0, 1.2, 22.4, "10 W at 2.69–3.36 Å", 1.55], [0.8, -1.1, -5.7, "11 W at 2.65–3.31 Å", 0.76], [16.0, -0.6, -0.1, "14 W at 2.78–3.16 Å", -0.03, "between the dislocations"]]}, "structures_in_PBEsol": {"about": "Of the main states. Atoms are given in Å from the guest, with z along the line, and at the core y normal to {011}. The crystal's nearest neighbours are 2.73 Å apart. A Löwdin charge depends on its basis, and suits only a comparison of the two places.", "clean_core": {"atoms_unlike_the_crystal's_by_common_neighbour_analysis_in_4.46_ang_of_line": {"other": 10}}, "at_the_core": {"ang_from_the_core's_middle": 1.4, "side": "away from the extra half-plane (stretched)", "clean_site's_Voronoi_volume_percent_over_the_crystal's": 24.5, "nearest_atoms": "9 W at 2.68–3.24 Å", "ang_off_its_site": 0.7, "host_atoms_that_moved_over_0.3_bonds": 0, "Lowdin_charge_e": -0.74, "moment_added_to_the_cell_muB": 0.0, "atoms": ["In 0.00 0.00 0.00", "W 0.04 -2.68 0.00", "W -1.88 2.10 0.00", "W 1.98 2.06 0.00", "W 0.07 1.96 -2.23", "W 0.07 1.95 2.23", "W -2.27 0.04 -2.27", "W -2.27 0.03 2.27", "W 2.35 -0.03 -2.23", "W 2.35 -0.03 2.23", "W -1.38 -2.42 -2.22", "W -1.38 -2.43 2.22", "W -2.78 -2.26 0.00", "W 1.39 -2.44 -2.24", "W 1.39 -2.44 2.25", "W 2.84 -2.30 0.00", "W -3.90 0.09 0.00", "W 3.98 0.03 0.00"]}, "in_the_perfect_crystal": {"nearest_atoms": "14 W at 2.80–3.14 Å", "ang_off_its_site": 0.0, "host_atoms_that_moved_over_0.3_bonds": 0, "Lowdin_charge_e": -0.76, "moment_added_to_the_cell_muB": 0.0, "atoms": ["In 0.00 0.00 0.00", "W 1.62 0.00 -2.28", "W -1.61 0.00 -2.28", "W -1.62 0.00 2.28", "W 1.61 0.00 2.28", "W 1.61 2.28 0.00", "W -1.61 -2.28 0.00", "W -1.62 2.29 0.00", "W 1.62 -2.29 0.00", "W 0.00 2.22 -2.22", "W 0.00 -2.22 -2.22", "W 0.00 -2.22 2.22", "W 0.00 2.22 2.22", "W 3.14 0.00 0.00", "W -3.14 0.00 0.00"]}}, "run_times": ["PBEsol relaxation of the host alone in the dipole's cell, with a search for lower electronic states, in our DFT code (588 atoms): 131 s on one H200.", "a search of a defect's sites and shapes, with the learned potential PET-MAD, 2 runs (252 to 588 atoms): 89 to 234 s each on 16 vCPUs (AMD EPYC, Intel Xeon).", "PBEsol relaxation of the defect in the dipole's cell, with a search for lower electronic states, in our DFT code, 5 runs (588 atoms): 114 to 130 s each on one H100.", "PBEsol single point of the host alone in the dipole's cell, on a finer mesh, in our DFT code (588 atoms): 66 s on one H200.", "PBEsol single point of the defect in the dipole's cell, on a finer mesh, in our DFT code (588 atoms): 67 s on one H100.", "r²SCAN single point of the defect in the dipole's cell, with a search for lower electronic states, in our DFT code (588 atoms): 193 s on one H100.", "r²SCAN single point of the host alone in the dipole's cell, with a search for lower electronic states, in our DFT code (588 atoms): 182 s on one H200.", "RPBE single point of the defect in the dipole's cell, with a search for lower electronic states, in our DFT code (588 atoms): 108 s on one H100.", "RPBE single point of the host alone in the dipole's cell, with a search for lower electronic states, in our DFT code (588 atoms): 100 s on one H200.", "PBEsol relaxation of the host alone in the perfect supercell, with a search for lower electronic states, in our DFT code (252 atoms): 553 s on 16 vCPUs (AMD EPYC).", "PBEsol relaxation of the defect in the perfect supercell, with a search for lower electronic states, in our DFT code (252 atoms): 26 s on one H100.", "PBEsol single point of the host alone in the perfect supercell, on a finer mesh, in our DFT code (252 atoms): 38 s on one H200.", "PBEsol single point of the defect in the perfect supercell, on a finer mesh, in our DFT code (252 atoms): 29 s on one H100.", "r²SCAN single point of the defect in the perfect supercell, with a search for lower electronic states, in our DFT code (252 atoms): 36 s on one H100.", "r²SCAN single point of the host alone in the perfect supercell, with a search for lower electronic states, in our DFT code (252 atoms): 1,137 s on 16 vCPUs (AMD EPYC).", "RPBE single point of the defect in the perfect supercell, with a search for lower electronic states, in our DFT code (252 atoms): 23 s on one H100.", "RPBE single point of the host alone in the perfect supercell, with a search for lower electronic states, in our DFT code (252 atoms): 642 s on 16 vCPUs (AMD EPYC)."]}